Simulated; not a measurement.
{"formula": "FrSnP", "space_group": "P6_3mc", "property": "band gap", "method": {"name": "HSE06, without phonons or spin–orbit coupling, but for the values that name the coupling", "program": "dft", "known_error": "In our tests on 27 semiconductors to which it gave under 1 eV, HSE06 missed the measured gap by 0.2 eV on average."}, "notes": ["The change that spin–orbit coupling makes to the gap is from HSE06 made self-consistent with it.", "In our tests on 16 gaps under 4 eV, HSE06 with the coupling was 0.2 eV narrower than measured on average, and it can be 1 eV narrower in an ionic crystal.", "The remaining notes are on the crystal's structure and ground state.", "Nearly all the compounds of Fr from which the hull is built are copies of like elements' compounds, so a missing competing phase is likelier than usual."], "structure": {"cell": {"a": 4.092, "c": 14.123}, "sites": [["Fr", "2b", "1/3", "2/3", 0], ["Sn", "2a", 0, 0, 0.2298], ["P", "2b", "1/3", "2/3", 0.3167]], "relaxed_in": "r²SCAN+rVV10", "starting_structure": "a guess, made by putting other elements into another crystal's structure, with its cell estimated from like compounds, by learned potentials and a fit to DFT's volumes"}, "values": {"band_gap_eV": 0.76, "gap_type": "direct", "valence_top_at": "Γ", "conduction_bottom_at": "Γ", "least_direct_gap_eV": 0.76, "band_gap_with_spin_orbit_eV": 0.7, "gap_type_with_spin_orbit": "indirect", "least_direct_gap_with_spin_orbit_eV": 0.75}, "ground_state": {"method": "r²SCAN+rVV10", "program": "dft", "energy_above_hull_meV_per_atom": 29, "band_gap_eV": 0.63, "band_gap_with_spin_orbit_eV": 0.58, "magnetic_order": "none"}, "run_times": {"this_property": ["HSE06 single point with band energies, 2 runs (6 atoms): 11 s (32 k-points, bands at 1 k-point) and 40 s (98 k-points, bands at 4 k-points) on 16 vCPUs (Intel Xeon).", "HSE06+SOC single point with band energies (6 atoms, 32 k-points, bands at 1 k-point): 4.9 min on 32 vCPUs (Intel Xeon).", "Together these used 2.9 vCPU-hours."]}}